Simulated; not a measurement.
{"series": "Local modes of P_Ge–O_i(+1) across hosts", "what_changes": "the host", "about": "These values are gathered from the members' own records, and the series may have further members that aren't given here. A pair of members is compared in the methods that have both. The methods disagree on it if two put it in opposite orders, each by more than any stated margin, and it's otherwise too close to tell if one is within that margin. Signs are counted likewise. A percentage is null where the mean size is within the margin. Agreement between methods doesn't show that they're right.", "quantities": [{"quantity": "the harmonic wavenumber of the highest local vibrational mode of the defect's light atoms and their neighbours, in cm⁻¹", "methods_and_checks": ["Plane-wave PAW DFT in VASP, by finite displacements, in cells of 64 to 224 sites. Each method relaxes the defect itself, on one fixed lattice. A mode counts as local only outside the host's phonon bands, so a defect with none may still vibrate faster than one whose mode lies in a gap between them. Another method's value is for the mode that is highest in r²SCAN, though it may not be that method's own highest. It's r²SCAN's value times their ratio, which may be from a smaller cell or fewer k-points. A small v is a vacancy. For modes of heavier atoms, r²SCAN passed a check against 45 measured lines in semiconductors, with none in an oxide. It found no mode for one. Its harmonic values of the rest were 2.0% off on average and 9% at worst, and its changes between defects in one host were 8% off, with the right sign in 269 of the 270 that were over 3%. HSE06 was about 2% off, and PBEsol and RPBE 3 to 4% too low."], "members": [{"member": "SiGe, ordered as zinc blende (the real alloy is random)", "note": "In r²SCAN it lies 148% above the host's phonon bands. The light atom with the largest share is O (76%), which is nearest to Si at 1.60 Å and Ge at 1.80 Å.", "r²SCAN": 1031.0, "HSE06": 1048.0, "PBEsol": 978.0, "RPBE": 973.0}, {"member": "germanium", "note": "In r²SCAN it lies 232% above the host's phonon bands. The light atom with the largest share is O (76%), which is nearest to P at 1.57 Å and Ge at 1.84 Å.", "r²SCAN": 986.0, "HSE06": 1026.0, "PBEsol": 938.0, "RPBE": 923.0}], "agreement": {"margin": 10.0, "all methods": {"on_each_member's_sign": {"agree": 2, "disagree": 0}, "on_each_pair's_order": {"agree": 1, "disagree": 0}}, "HSE06 against r²SCAN": {"on_each_member's_sign": {"agree": 2, "disagree": 0}, "on_each_pair's_order": {"agree": 1, "disagree": 0}, "mean_difference": 28.5, "mean_absolute_difference_as_percent_of_the_mean_size": 2.8, "mean_absolute_difference_in_changes_between_members_as_percent_of_their_mean_size": 51.1}, "PBEsol against r²SCAN": {"on_each_member's_sign": {"agree": 2, "disagree": 0}, "on_each_pair's_order": {"agree": 1, "disagree": 0}, "mean_difference": -50.5, "mean_absolute_difference_as_percent_of_the_mean_size": 5.0, "mean_absolute_difference_in_changes_between_members_as_percent_of_their_mean_size": 11.1}, "RPBE against r²SCAN": {"on_each_member's_sign": {"agree": 2, "disagree": 0}, "on_each_pair's_order": {"agree": 1, "disagree": 0}, "mean_difference": -60.5, "mean_absolute_difference_as_percent_of_the_mean_size": 6.0, "mean_absolute_difference_in_changes_between_members_as_percent_of_their_mean_size": 11.1}}}]}